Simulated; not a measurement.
{"formula": "Sn3O4", "space_group": "P4_2/mbc", "property": "Raman spectrum", "method": {"name": "harmonic modes at Γ, from force constants, Born charges and Raman tensors by perturbation theory in r²SCAN, with Placzek's formula for a powder's areas at 532 nm and 300 K, off resonance", "program": "The DFT code, with our own scripts for the modes, their symmetries and their areas", "known_error": "In our tests on 40 insulators, half of 110 measured Raman lines were met within 1.4%, and nine in ten within 7%; the line of largest area was the one that is measured strongest in 8 of 10 crystals (whose spectra we took from memory), and no efficiency was set against a measured one."}, "notes": ["Strongest means of largest area. Widths aren't calculated, and a narrow line may stand taller.", "Only a few kinds of bond are examined in naming a mode's motion, so it may also stretch others.", "The values leave out spin–orbit coupling.", "The remaining notes are on the crystal's structure and ground state.", "The gap in r²SCAN is typically 20 to 30% too narrow, by our tests."], "caution": "Some of these results are doubtful; see the notes after them.", "structure": {"cell": {"a": 8.678, "c": 6.222}, "sites": [["Sn", "4d", 0, 0.5, 0.25], ["Sn", "8h", 0.1482, 0.1657, 0], ["O", "8g", 0.3314, 0.8314, 0.25], ["O", "8h", 0.1002, 0.6246, 0]], "relaxed_in": "r²SCAN", "starting_structure": "a guess, made by putting other elements into another crystal's structure, and relaxing or resizing it with learned potentials"}, "values": {"lines_allowed_by_symmetry": 26, "strongest_line_cm-1": 169, "strongest_line_percent_of_area": 31, "strongest_line_efficiency_1e-9_per_cm_per_sr": 630, "total_efficiency_1e-9_per_cm_per_sr": 2000, "lines": [{"frequency_cm-1": 53, "symmetry": "Eg", "area_percent_of_strongest": 13, "kinetic_energy_and_motion": "Sn 90%"}, {"frequency_cm-1": 74, "symmetry": "B1g", "area_percent_of_strongest": 4, "kinetic_energy_and_motion": "Sn 81%, O 19%"}, {"frequency_cm-1": 99, "symmetry": "Eg", "area_percent_of_strongest": 54, "kinetic_energy_and_motion": "Sn 91%"}, {"frequency_cm-1": 108, "symmetry": "B1g", "area_percent_of_strongest": 10, "kinetic_energy_and_motion": "Sn 99%"}, {"frequency_cm-1": 114, "symmetry": "A1g", "area_percent_of_strongest": 10, "kinetic_energy_and_motion": "Sn 99%"}, {"frequency_cm-1": 123, "symmetry": "B2g", "area_percent_of_strongest": 2, "kinetic_energy_and_motion": "Sn 92%"}, {"frequency_cm-1": 136, "symmetry": "Eg", "area_percent_of_strongest": 2, "kinetic_energy_and_motion": "Sn 72%, O 28%"}, {"frequency_cm-1": 169, "symmetry": "A1g", "area_percent_of_strongest": 100, "kinetic_energy_and_motion": "Sn 91%"}, {"frequency_cm-1": 179, "symmetry": "B2g", "area_percent_of_strongest": 4, "kinetic_energy_and_motion": "Sn 96%"}, {"frequency_cm-1": 180, "symmetry": "Eg", "area_percent_of_strongest": "<1", "kinetic_energy_and_motion": "O 68%, Sn 32%"}, {"frequency_cm-1": 215, "symmetry": "Eg", "area_percent_of_strongest": 38, "kinetic_energy_and_motion": "Sn 97%"}, {"frequency_cm-1": 223, "symmetry": "B1g", "area_percent_of_strongest": "<1", "kinetic_energy_and_motion": "O 68%, Sn 32%"}, {"frequency_cm-1": 264, "symmetry": "A1g", "area_percent_of_strongest": 11, "kinetic_energy_and_motion": "O 91%"}, {"frequency_cm-1": 289, "symmetry": "B1g", "area_percent_of_strongest": "<1", "kinetic_energy_and_motion": "O 98%"}, {"frequency_cm-1": 310, "symmetry": "B1g", "area_percent_of_strongest": 2, "kinetic_energy_and_motion": "Sn 76%, O 24%"}, {"frequency_cm-1": 333, "symmetry": "B2g", "area_percent_of_strongest": "<1", "kinetic_energy_and_motion": "O 92%"}, {"frequency_cm-1": 397, "symmetry": "Eg", "area_percent_of_strongest": 2, "kinetic_energy_and_motion": "O 100%; stretches Sn–O"}, {"frequency_cm-1": 445, "symmetry": "Eg", "area_percent_of_strongest": "<1", "kinetic_energy_and_motion": "O 93%; stretches Sn–O"}, {"frequency_cm-1": 456, "symmetry": "A1g", "area_percent_of_strongest": 7, "kinetic_energy_and_motion": "O 99%; stretches Sn–O"}, {"frequency_cm-1": 500, "symmetry": "Eg", "area_percent_of_strongest": 1, "kinetic_energy_and_motion": "O 93%; stretches Sn–O"}, {"frequency_cm-1": 523, "symmetry": "Eg", "area_percent_of_strongest": 1, "kinetic_energy_and_motion": "O 95%; stretches Sn–O"}, {"frequency_cm-1": 525, "symmetry": "B2g", "area_percent_of_strongest": 4, "kinetic_energy_and_motion": "O 99%; stretches Sn–O"}, {"frequency_cm-1": 543, "symmetry": "B1g", "area_percent_of_strongest": "<1", "kinetic_energy_and_motion": "O 91%; stretches Sn–O"}, {"frequency_cm-1": 563, "symmetry": "B1g", "area_percent_of_strongest": 6, "kinetic_energy_and_motion": "O 98%; stretches Sn–O"}, {"frequency_cm-1": 616, "symmetry": "A1g", "area_percent_of_strongest": 52, "kinetic_energy_and_motion": "O 99%; stretches Sn–O"}, {"frequency_cm-1": 621, "symmetry": "B2g", "area_percent_of_strongest": "<1", "kinetic_energy_and_motion": "O 97%; stretches Sn–O"}], "optical_modes_by_where_symmetry_allows_them": {"Raman": "5A1g + 7B1g + 5B2g + 9Eg", "infrared": "4A2u + 12Eu", "neither Raman nor infrared": "3A1u + 7A2g + 5B1u + 3B2u"}, "mean_electronic_permittivity": 5.15}, "ground_state": {"method": "r²SCAN", "program": "dft", "energy_above_hull_meV_per_atom": 38, "magnetic_order": "none"}, "notes_on_the_results": {"notes": ["In the vibration at 169 cm⁻¹, with the largest move of an atom taken as 0.1 Å, the first-order changes of length include −0.03 to +0.05 Å for Sn–O (2.07 to 2.21 Å long, and changing most at 2.13).", "For the three strongest lines, the sites with at least 15% of the kinetic energy are: Sn2 (91%) in the A1g line at 169 cm⁻¹; Sn2 (51%) and Sn1 (40%) in the Eg line at 99 cm⁻¹; O2 (59%) and O1 (40%) in the A1g line at 616 cm⁻¹. An element's sites are numbered in the structure's order.", "With a least direct gap of only 1.94 eV in r²SCAN, the Raman strengths are rough, and in our test a gap of 1.2 eV gave ZnO the wrong strongest line. They grow fast as a gap narrows, so any error in the gap shows in them, and a laser of 2.33 eV that is near the real gap, or above it, gives other strengths, by resonance.", "A separate calculation of its harmonic spectrum, by frozen waves, found no imaginary mode at its own wavevectors."]}, "run_times": {"this_property": ["r²SCAN DFPT Γ-point phonons, permittivity and Born charges with their ground state (28 atoms, 45 k-points, further k-points of its own for the field's response): 2.0 min on 16 vCPUs (AMD EPYC).", "r²SCAN DFPT Raman tensors and χ⁽²⁾ with their ground state (28 atoms, 36 k-points, 80-point k-mesh for the density and further k-points of its own for the field's response): 4.8 min on 16 vCPUs (AMD EPYC).", "Together these used 1.8 vCPU-hours."]}}